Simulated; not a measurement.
{"material": "amorphous Si₆₄Mg₁₉La₁₇ oxide", "family": "silicate, aluminate and oxynitride glasses", "design": {"Al": 0, "Mg": 19, "Sr": 0, "La": 17, "Y": 0, "Sc": 0, "Ta": 0, "Ti": 0, "nitrogen": 0}, "nominal_atomic_percent": {"Si": 23.49, "Mg": 6.97, "La": 6.24, "O": 63.3}, "method": "One small cell of this glass, which a learned potential quenched from the melt. r²SCAN in the DFT code relaxed the atoms without spin, in a cell whose volume the potential had set, and HSE06 was run on the result. A gap lies between a cell's highest filled and lowest empty levels at Γ, so tail and defect states count. The formation energy is from the elements' crystals and O₂ and N₂ molecules, with no correction. The quench is many orders of magnitude faster than any real melt's, and the glass has no hydrogen or pores, so a deposited film may be denser or lighter. This composition may crystallise or unmix when it is really melted.", "check_against_measurements": "None of these values has been checked against measurements.", "atoms_in_the_cell": {"La": 6, "Mg": 5, "O": 50, "Si": 18}, "shows_crystalline_order": false, "formation_energy_ev_per_atom": -3.091, "r2scan_gap_ev": 4.055, "hse06_gap_ev": 5.425, "relaxation": {"converged": true, "steps": 7, "energy_change_ev": -0.124, "largest_force_left_ev_per_angstrom": 0.029}, "structure_from_the_learned_potential": {"cubic_cell_side_angstrom": 10.426, "positions_angstrom": {"La": [[7.954, 10.173, 0.601], [5.692, 4.669, 5.466], [1.404, 9.25, 2.707], [3.002, 1.997, 1.372], [8.784, 6.77, 3.219], [1.146, 5.356, 1.418]], "Mg": [[6.247, 3.077, 8.686], [0.7, 10.071, 8.936], [0.61, 1.168, 6.155], [2.077, 6.881, 8.35], [3.478, 4.236, 8.713]], "O": [[9.835, 5.278, 6.844], [7.368, 9.815, 8.116], [1.107, 3.536, 5.489], [7.73, 1.599, 6.54], [4.689, 2.765, 7.33], [1.233, 8.55, 7.563], [9.388, 1.664, 4.457], [10.337, 7.518, 1.601], [9.804, 0.501, 7.652], [9.51, 8.894, 9.816], [2.546, 7.044, 2.734], [1.482, 9.082, 0.198], [7.81, 6.041, 5.273], [5.982, 5.102, 7.776], [2.03, 5.095, 7.451], [9.237, 4.765, 2.039], [1.042, 1.353, 9.922], [5.244, 9.277, 3.622], [0.782, 6.633, 9.809], [5.843, 10.4, 1.188], [0.376, 3.11, 7.933], [0.984, 1.243, 2.695], [4.822, 0.513, 5.75], [2.452, 1.262, 6.839], [5.568, 7.787, 7.64], [5.677, 5.517, 1.666], [2.006, 3.728, 10.052], [8.901, 2.052, 1.875], [0.791, 9.864, 5.154], [4.773, 8.005, 1.334], [7.232, 3.653, 0.656], [2.113, 3.628, 2.9], [3.633, 2.752, 4.97], [3.401, 10.223, 2.076], [9.891, 7.664, 5.662], [8.111, 7.371, 7.484], [6.756, 9.027, 5.709], [7.338, 7.7, 1.659], [9.397, 10.064, 2.563], [0.601, 5.897, 3.851], [7.195, 3.32, 4.699], [4.92, 3.691, 10.051], [9.855, 3.525, 10.339], [6.953, 0.721, 4.185], [4.923, 3.045, 2.138], [3.855, 6.223, 8.891], [3.073, 5.242, 4.704], [2.085, 7.616, 5.296], [6.294, 6.756, 9.888], [7.697, 1.668, 9.131]], "Si": [[0.739, 4.335, 6.911], [4.845, 9.481, 2.037], [7.81, 1.874, 4.943], [8.771, 3.521, 1.143], [0.87, 8.503, 5.993], [5.886, 10.109, 4.842], [0.26, 8.015, 0.071], [3.868, 1.742, 6.319], [2.08, 6.463, 4.151], [9.828, 1.162, 2.929], [0.698, 2.858, 9.524], [8.915, 6.527, 6.36], [6.016, 6.998, 1.04], [2.409, 3.728, 4.473], [8.233, 0.799, 7.87], [6.962, 8.508, 7.241], [5.654, 3.972, 1.068], [5.414, 6.435, 8.564]]}}, "structure_relaxed_by_dft": {"cubic_cell_side_angstrom": 10.426, "positions_angstrom": {"La": [[7.99, 10.194, 0.584], [5.688, 4.622, 5.511], [1.449, 9.203, 2.685], [2.994, 1.994, 1.403], [8.777, 6.766, 3.221], [1.114, 5.333, 1.424]], "Mg": [[6.269, 3.113, 8.705], [0.635, 10.041, 8.931], [0.639, 1.193, 6.182], [2.08, 6.893, 8.352], [3.451, 4.25, 8.745]], "O": [[9.854, 5.322, 6.839], [7.342, 9.857, 8.096], [1.11, 3.509, 5.53], [7.692, 1.632, 6.499], [4.737, 2.793, 7.299], [1.217, 8.527, 7.539], [9.378, 1.664, 4.438], [10.359, 7.497, 1.619], [9.777, 0.5, 7.604], [9.509, 8.858, 9.821], [2.556, 6.932, 2.694], [1.469, 9.062, 0.193], [7.793, 6.058, 5.294], [6.045, 5.099, 7.798], [2.018, 5.086, 7.479], [9.187, 4.746, 2.085], [0.886, 1.317, 9.921], [5.218, 9.285, 3.63], [0.802, 6.619, 9.815], [5.885, 10.409, 1.214], [0.325, 3.119, 7.95], [1.008, 1.209, 2.718], [4.828, 0.527, 5.763], [2.477, 1.295, 6.896], [5.607, 7.769, 7.626], [5.734, 5.513, 1.681], [2.004, 3.647, 10.052], [8.936, 2.025, 1.859], [0.791, 9.916, 5.169], [4.785, 8.004, 1.344], [7.225, 3.595, 0.67], [2.118, 3.629, 2.931], [3.628, 2.761, 4.989], [3.424, 10.222, 2.042], [9.887, 7.675, 5.596], [8.163, 7.44, 7.468], [6.75, 9.046, 5.703], [7.342, 7.718, 1.67], [9.416, 10.04, 2.563], [0.587, 5.851, 3.871], [7.18, 3.32, 4.616], [4.922, 3.724, 10.059], [9.869, 3.569, 10.389], [6.939, 0.724, 4.157], [4.912, 3.05, 2.143], [3.879, 6.221, 8.855], [3.054, 5.247, 4.767], [2.054, 7.676, 5.188], [6.29, 6.755, 9.904], [7.713, 1.716, 9.079]], "Si": [[0.724, 4.336, 6.937], [4.868, 9.487, 2.03], [7.8, 1.88, 4.898], [8.762, 3.506, 1.166], [0.861, 8.533, 5.967], [5.881, 10.126, 4.836], [0.26, 7.988, 0.077], [3.879, 1.756, 6.331], [2.064, 6.438, 4.136], [9.848, 1.131, 2.926], [0.654, 2.836, 9.538], [8.922, 6.559, 6.345], [6.033, 7.006, 1.057], [2.403, 3.736, 4.502], [8.216, 0.831, 7.824], [6.98, 8.534, 7.229], [5.657, 3.965, 1.083], [5.444, 6.43, 8.565]]}}, "run_times": ["a learned potential's quench at 7 K/ps in LAMMPS, 4 melts to a run, 4 runs (398 to 403 atoms): 4,221 to 4,402 s each on 4 vCPUs (AMD EPYC).", "a learned potential's quench of 6 small cells in LAMMPS (79 atoms): 237 s on 4 vCPUs (AMD EPYC).", "r²SCAN relaxation, 6 runs (79 to 82 atoms): 26 to 58 s each on 16 vCPUs (AMD EPYC).", "r²SCAN single point, 6 runs (79 to 82 atoms): 7 to 12 s each on 16 vCPUs (AMD EPYC).", "HSE06 single point, 6 runs (79 to 82 atoms): 55 to 89 s each on 16 vCPUs (AMD EPYC, Intel Xeon)."]}